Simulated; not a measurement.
{"property": "segregation of a dopant, solute or vacancy to a planar fault", "host": "InSb", "host_structure": "zinc-blende", "fault": "intrinsic stacking fault on (1 1 1)", "guest": "Si on a site of Sb, at a charge of −1", "series": ["Guests on sites of Sb at the intrinsic stacking fault on (1 1 1) in zinc-blende InSb"], "definition": "A segregation energy is that of the cell with the guest at a site, less that with it at the reference, 8.1 Å from the fault's middle. A negative one means that the fault binds the guest. The cell has a uniform background of opposite charge, and no free carriers. The record is for this charge alone, which needn't be the stable one. The fault is polar: in r²SCAN an electron's potential energy steps by +0.004 eV across it, as the height rises towards the cation face. So a negative guest lies 0.004 eV higher anywhere above the fault, until free carriers screen the step. Its energies are shifted to count from the crystal on the other side, with the repeated cell's own field taken out. Every method takes r²SCAN's step, so they agree more than they otherwise would. ", "method": "r²SCAN in VASP 6.6.1, with plane waves and PAW, in a fixed periodic cell of 120 sites, in which the faults lie 19 Å apart and the guest 16.1 Å from its images. The learned potential PET-MAD, which knows no charge, relaxed 20 starts, with the guest or its neighbours pushed off each site. r²SCAN relaxed every atom, from each ideal site, shaken and without symmetry. It took the PAW files Sb_GW, In and Si, and our own optimiser moved the atoms. Any Bader charges are critic2's, on VASP's grid, and any moments are within the PAW spheres. The plane waves had a cutoff of 350 eV, with Gaussian smearing of 0.01 eV, and energies are taken to zero width. The k-mesh was 2×2×1, shifted off Γ. Each final structure was run with and without spin, unless it had closed shells and a gap of over 0.4 eV, and the lower state kept. HSE06 and PBEsol repeated the main sites as single points on r²SCAN's structures, at 350 and 350 eV. The structures were scaled by 0.996 for PBEsol, which brings the pure host to that functional's own volume. HSE06 began from r²SCAN's spin, at the one k-point (¼, ¼, ¼) and with a coarser grid for the orbitals, and its energies add r²SCAN's change from those to its own mesh and grid. There is no spin–orbit coupling, and no vibration or temperature. Neighbours are listed out to 3.47 Å, or to 1.22 times the nearest one's distance if that is more. The clean fault's and the perfect crystal's values are from smaller cells, with their own meshes and cutoffs. VASP's warning BRMIX is harmless where it comes from starting a charged cell with neutral atoms' densities.", "known_errors": "No segregation energy has been checked against a measurement. Wider or longer cells moved ten guests' energies by 0.003 eV (3%) on average, and at most by 0.019. A search with about three times the starts, and harder shakes, changed one of 32 cases drawn at random by over 0.01 eV: an interstitial H, by 0.08. None of those guests had a lone pair. Any checks and tests that are quoted were made in another program, our DFT code, on like cells. On 33 cases in semiconductors, the two programs' segregation energies differed on average by 0.005 eV (2%) in r²SCAN and 0.004 (2%) in HSE06, and at most by 0.04 of 1.5 eV.", "segregation_energy_on_the_site_nearest_the_fault's_middle_eV": {"r2SCAN": 0.041, "HSE06": 0.036, "PBEsol": 0.04}, "agreement": "The methods agree on the sign. They span 0.005, or 13% of their mean size.", "lowest_site_near_the_fault": {"height_ang": -4.28, "segregation_energy_eV": {"r2SCAN": 0.013, "HSE06": 0.01, "PBEsol": 0.012}}, "sites": [{"height_ang": -0.48, "segregation_energy_eV": {"r2SCAN": 0.041, "HSE06": 0.036, "PBEsol": 0.04}, "r2SCAN": {"without_the_guest": {"stacking": "hexagonal", "neighbours_ang": "3 In at 2.844, 1 In at 2.855"}, "neighbours_ang": "3 In at 2.618, 1 In at 2.628", "move_off_the_site_ang": 0.01, "bader_charge_e": -0.4, "gap_on_a_mesh_that_misses_the_band_edges_eV": 1.19}}, {"height_ang": 3.33, "segregation_energy_eV": {"r2SCAN": 0.028, "HSE06": 0.025, "PBEsol": 0.025}, "r2SCAN": {"without_the_guest": {"stacking": "hexagonal", "neighbours_ang": "3 In at 2.843, 1 In at 2.854"}, "neighbours_ang": "3 In at 2.615, 1 In at 2.629", "move_off_the_site_ang": 0.0, "bader_charge_e": -0.4, "gap_on_a_mesh_that_misses_the_band_edges_eV": 1.2}}, {"height_ang": -4.28, "segregation_energy_eV": {"r2SCAN": 0.013, "HSE06": 0.01, "PBEsol": 0.012}, "r2SCAN": {"without_the_guest": {"stacking": "cubic", "neighbours_ang": "4 In at 2.843"}, "neighbours_ang": "4 In at 2.618", "move_off_the_site_ang": 0.01, "bader_charge_e": -0.4, "gap_on_a_mesh_that_misses_the_band_edges_eV": 1.21}}, {"height_ang": 7.12, "segregation_energy_eV": {"r2SCAN": 0.006}, "r2SCAN": {"without_the_guest": {"stacking": "cubic", "neighbours_ang": "4 In at 2.842"}, "neighbours_ang": "4 In at 2.616", "move_off_the_site_ang": 0.0, "bader_charge_e": -0.3, "gap_on_a_mesh_that_misses_the_band_edges_eV": 1.23}}, {"height_ang": -8.07, "role": "the reference", "stands_at_eV": 0.0, "r2SCAN": {"without_the_guest": {"stacking": "cubic", "neighbours_ang": "4 In at 2.842"}, "neighbours_ang": "4 In at 2.616", "move_off_the_site_ang": 0.0, "bader_charge_e": -0.3, "gap_on_a_mesh_that_misses_the_band_edges_eV": 1.23}}], "clean_fault_r2SCAN": {"energy_mJ_per_m2": 34.8, "expansion_along_the_normal_ang": 0.02, "volume_for_each_site_ang3": 35.42}, "perfect_crystal_r2SCAN": {"space_group": "F-43m (216)", "unstrained_cell_to_which_the_indices_refer": {"a_ang": 6.566, "b_ang": 6.566, "c_ang": 6.566, "alpha": 90.0, "beta": 90.0, "gamma": 90.0}, "bulk_modulus_at_fixed_shape_and_sites_GPa": 43, "unstrained_gap_on_its_own_denser_mesh_eV": 0.0}, "structures_r2SCAN": {"about": "The atoms are those nearest the guest, in Å from it, with z along the fault's normal.", "cell_ang": [[13.928, -8.041, 0.0], [0.0, 16.083, 0.0], [0.0, 0.0, 18.974]], "at_a_height_of_-0.48_ang": ["Si 0.000 0.000 0.000", "In 2.137 1.234 0.872", "In -2.139 1.233 0.872", "In 0.000 -2.469 0.872", "In 0.001 0.000 -2.628", "Sb 4.596 0.018 0.007", "Sb -2.282 -3.990 0.007", "Sb -2.314 3.970 0.007", "Sb 2.315 3.971 0.007", "Sb 2.282 -3.990 0.007", "Sb -4.597 0.018 0.007", "Sb -2.305 1.332 3.753", "Sb 0.001 -2.662 3.753", "Sb 2.308 1.332 3.753", "Sb 2.282 1.317 -3.781", "Sb 0.001 -2.634 -3.782", "Sb -2.281 1.317 -3.782", "In 0.003 0.001 4.751"], "at_the_reference": ["Si 0.000 0.000 0.000", "In 0.001 0.001 -2.615", "In -2.139 -1.233 0.863", "In 2.138 -1.234 0.867", "In 0.000 2.469 0.865", "Sb -2.314 -1.335 3.732", "Sb 0.000 -2.634 -3.757", "Sb -2.282 1.318 -3.757", "Sb 2.282 1.318 -3.758", "Sb -0.001 2.671 3.733", "Sb 2.313 -1.335 3.734", "Sb 4.596 -0.017 0.012", "Sb -2.314 -3.971 0.012", "Sb 2.313 -3.971 0.012", "Sb 2.282 3.990 0.012", "Sb -2.283 3.990 0.012", "Sb -4.598 -0.017 0.012"]}, "run_times": ["r²SCAN relaxation of the perfect crystal, in VASP (2 atoms): 174 s on 16 vCPUs (AMD EPYC).", "r²SCAN relaxation of a fault, with single points of it and of the perfect crystal, in VASP, 2 runs (10 to 28 atoms): 151 to 492 s each on 32 vCPUs (Intel Xeon).", "a search of a guest's sites and forms on the learned potential PET-MAD (120 atoms): 40 s on 16 vCPUs (Intel Xeon).", "r²SCAN runs of the wide cell without a guest, in VASP, 2 runs (120 atoms): 512 to 1,441 s each on 32 vCPUs (AMD EPYC).", "r²SCAN relaxation and single point of a guest at one site, in VASP, 5 runs (120 atoms): 998 to 1,275 s each on 32 vCPUs (AMD EPYC, Intel Xeon).", "HSE06 single points on r²SCAN's structures, in VASP, 4 runs (120 atoms): 1,138 to 1,518 s each on 32 vCPUs (AMD EPYC).", "PBEsol search for the perfect crystal's volume, in VASP (2 atoms): 21 s on 16 vCPUs (Intel Xeon).", "PBEsol single points on r²SCAN's structures, in VASP, 4 runs (120 atoms): 160 to 217 s each on 32 vCPUs (AMD EPYC, Intel Xeon)."]}